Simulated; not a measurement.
{"material": "Cmce Bi₂TeO₆(010) on P2₁/m ZrS₃(001)", "family": "junctions of semiconductors and insulators", "design": {"substrate": "ZrS3", "film": "Bi2TeO6", "fit": 1}, "method": "One abrupt interface between two stoichiometric slabs in vacuum, at 0 K, with the film strained to the substrate. Indices are on the axes of each space group's standard setting. Each crystal was relaxed beforehand in r²SCAN+rVV10 in VASP. The learned potential PET-MAD ranked its faces and endings, and with D3 chose the arrangement, and but for magnetic metals and some other magnets set the film's thinning and inner displacements and each slab's far face, which DFT holds as they are. r²SCAN+rVV10 in our DFT code (PAW, 480 eV, dipole correction) relaxed up to 6 Å on each side of the interface, and the same atoms of each slab alone, for up to three pairs of endings. The values are those of the pair with the highest work of separation less the cost of its two cuts, which is the potential's less what the bare slabs gain in DFT. Band edges are those of the unstrained bulk crystals in HSE06, plus any spin–orbit shift from r²SCAN in VASP, lined up by the atoms' potentials in each slab's middle, and followed to the interface along any field there.", "check_against_measurements": {"summary": "The valence offsets were compared with published measurements on 103 pairs, whatever face was measured, and the conduction offsets on 40, many of them derived from measured gaps. They were 0.91 and 0.93 eV off (root mean square). Half of the valence offsets were within 0.38 eV, but 19 missed by over 1 eV, and the worst by 3.9 eV. Sorted afterwards, those with a face that is said to be made neutral by a partly filled plane, or with a warning of a field, did no better than predicting no change, and those with a gap of over 6 eV were about 1.2 eV off. The work and the dipole are unchecked. About a fifth of the library was added after this comparison: most of its magnets, ordered alloys and semimetals, every crystal of over 24 atoms, and those with Pr, Nd or a noble gas.", "properties": {"valence offset": {"bar": "missed, with a mean error in a change of 0.92 eV, against a bar of 0.35 and 1.76 for predicting no change", "least_change_taken_as_resolved": "0.95 eV"}, "conduction offset": {"bar": "missed, with a mean error in a change of 0.70 eV, against a bar of 0.35 and 1.42 for predicting no change", "least_change_taken_as_resolved": "0.95 eV"}}}, "known_limit": "Our DFT code often warns that a k-mesh, which is shifted off Γ, lacks the crystal's symmetry. For 107 bulk crystals with that warning, the HSE06 gaps were within 0.1 eV of VASP's. Its effect on the slabs is untested.", "warnings": ["Nothing tests how far the two crystals would react in time, or whether this interface could be grown. Other faces, endings or oxygen contents can give very different values."], "caution": "Some of these results are doubtful; see the notes after them.", "substrate": {"formula": "ZrS3", "space_group": "P2_1/m", "lattice_lengths_A": [5.143, 3.637, 9.022], "face": "(001)", "cells_in_the_ending": 1, "outer_planes_before_relaxing": "S₂, Zr at 1.6 Å, S at 2.5 Å", "on_the_relaxed_bare_face": "each element's outermost atom lies at a depth of 0.0 Å for S and 1.6 Å for Zr", "hse06_gap_eV": 1.97, "r2scan_rvv10_gap_without_spin_orbit_coupling_eV": 1.43, "spin_orbit_coupling_included": true, "bare_ionisation_energy_eV": 6.61, "bare_electron_affinity_eV": 4.64}, "film": {"formula": "Bi2TeO6", "space_group": "Cmce", "lattice_lengths_A": [5.362, 16.491, 5.373], "face": "(010)", "cells_in_the_ending": 1, "outer_planes_before_relaxing": "O₂, Bi₂ at 1.3 Å, O₂ at 2.3 Å (the cut goes through a plane of O₄, and leaves it partly filled, with O₂)", "on_the_relaxed_bare_face": "each element's outermost atom lies at a depth of 0.0 Å for O, 1.0 Å for Bi and 4.1 Å for Te", "note": "The lattice lengths are the unstrained crystal's, and the bare levels the strained film's.", "hse06_gap_eV": 2.97, "r2scan_rvv10_gap_without_spin_orbit_coupling_eV": 2.15, "spin_orbit_coupling_included": true, "bare_ionisation_energy_eV": 8.0, "bare_electron_affinity_eV": 5.03}, "fit": "2 cells of Bi₂TeO₆(010) on 3 of ZrS₃(001), with [100] along [100], in 56.1 Å² and 180 atoms; the film is strained by +1.5% and −4.1% in the plane and +1.1% along its normal", "values": {"valence_offset_eV": -0.81, "conduction_offset_eV": 0.19, "work_of_separation_J_per_m2": 0.3, "shortest_distance_across_A": 2.96, "interface_dipole_eV": 0.59, "alignment": "straddling (type I), with the lower conduction edge in ZrS₃ and the higher valence edge in ZrS₃"}, "standard_errors": {}, "definitions": {"valence_offset_eV": "The film's valence edge less the substrate's.", "conduction_offset_eV": "The film's conduction edge less the substrate's.", "work_of_separation_J_per_m2": "The energy to part the interface into two relaxed slabs, with the film still strained.", "shortest_distance_across_A": "The shortest distance between an atom of the substrate and one of the film.", "interface_dipole_eV": "How far joining raises the film's levels against the substrate's, from where a common vacuum level puts them."}, "search": ["the learned potential PET-MAD, with D3's dispersion, relaxed 32 placings, and has a work of separation of 0.27 J/m² for this one", "ZrS₃ ends, before relaxing and in one cell of its face, in S₂, Zr at 1.6 Å, S at 2.5 Å", "Bi₂TeO₆ ends, before relaxing and in one cell of its face, in O₂, Bi₂ at 1.3 Å, O₂ at 2.3 Å (the cut goes through a plane of O₄, and leaves it partly filled, with O₂)"], "other_endings": [], "bonding": "shortest distance across 2.96 Å (O–S, the film's atom first); contacts within 1.17 times their covalent radii and 0.7 Å of both atoms' shortest: none", "structure": {"cell_A": [[0.0, 5.143, 0.0], [-10.91, 0.0, 0.0], [0.0, 0.0, 64.8]], "symbols": "S S Zr S S Zr S S S S Zr S S Zr S S S S Zr S S Zr S S S S Zr S S Zr S S S S Zr S S Zr S S S S Zr S S Zr S S S S Zr S S Zr S S S S Zr S S Zr S S S S Zr S S Zr S S O O Bi Bi O O O O Te Te O O O O Bi Bi O O O O Bi Bi O O O O Te Te O O O O Bi Bi O O O O Bi Bi O O O O Te Te O O O O Bi Bi O O O O Bi Bi O O O O Te Te O O O O Bi Bi O O O O Bi Bi O O O O Te Te O O O O Bi Bi O O O O Bi Bi O O O O Te Te O O O O Bi Bi O O", "substrate_atoms": 72, "positions_from_the_learned_potential_A": [[-6.36, 5.06, 6.68], [-6.37, 1.98, 6.68], [-4.55, 0.95, 8.25], [-4.55, 3.52, 9.17], [-6.37, 0.94, 10.12], [-6.36, 3.52, 11.03], [-4.55, 2.47, 12.59], [-4.55, 4.54, 12.61], [-6.36, 1.09, 15.63], [-6.36, 3.15, 15.65], [-4.55, 2.11, 17.21], [-4.55, 4.68, 18.11], [-6.36, 2.11, 19.08], [-6.36, 4.68, 19.97], [-4.55, 3.64, 21.53], [-4.55, 0.56, 21.55], [-6.36, 2.25, 24.57], [-6.36, 4.31, 24.59], [-4.55, 3.27, 26.15], [-4.57, 0.69, 27.05], [-6.36, 3.27, 28.03], [-6.37, 0.69, 28.96], [-4.49, 4.85, 30.54], [-4.53, 1.77, 30.4], [-2.73, 5.06, 6.68], [-2.73, 1.98, 6.68], [-0.91, 0.95, 8.25], [-0.91, 3.52, 9.17], [-2.73, 0.94, 10.12], [-2.73, 3.52, 11.03], [-0.91, 2.47, 12.59], [-0.91, 4.54, 12.61], [-2.73, 1.09, 15.63], [-2.73, 3.15, 15.65], [-0.91, 2.11, 17.21], [-0.91, 4.68, 18.11], [-2.73, 2.11, 19.08], [-2.73, 4.68, 19.97], [-0.91, 3.64, 21.53], [-0.91, 0.56, 21.55], [-2.73, 2.25, 24.57], [-2.73, 4.31, 24.59], [-0.91, 3.27, 26.15], [-0.88, 0.71, 27.05], [-2.73, 3.27, 28.0], [-2.73, 0.7, 28.88], [-0.93, 4.79, 30.41], [-0.96, 1.71, 30.51], [-10.0, 5.06, 6.68], [-10.01, 1.98, 6.68], [-8.18, 0.95, 8.25], [-8.18, 3.52, 9.17], [-10.0, 0.94, 10.12], [-10.0, 3.52, 11.03], [-8.18, 2.47, 12.59], [-8.18, 4.54, 12.61], [-10.0, 1.09, 15.63], [-10.0, 3.15, 15.65], [-8.18, 2.11, 17.21], [-8.18, 4.68, 18.11], [-10.0, 2.11, 19.08], [-10.0, 4.68, 19.97], [-8.18, 3.64, 21.53], [-8.18, 0.56, 21.55], [-10.0, 2.25, 24.57], [-10.0, 4.31, 24.59], [-8.18, 3.27, 26.15], [-8.18, 0.7, 27.08], [-10.0, 3.28, 28.03], [-10.0, 0.71, 28.95], [-8.2, 4.81, 30.52], [-8.16, 1.73, 30.53], [-8.56, 0.77, 58.12], [-7.7, 3.34, 58.12], [-9.18, 4.28, 57.06], [-7.06, 1.7, 57.08], [-7.33, 4.59, 55.78], [-8.9, 1.99, 55.78], [-5.09, 0.32, 54.44], [-5.69, 2.89, 54.5], [-6.77, 4.46, 53.97], [-9.48, 1.9, 53.97], [-8.42, 3.48, 53.52], [-7.84, 0.9, 53.48], [-6.35, 4.35, 52.14], [-4.45, 1.9, 52.14], [-4.09, 4.45, 51.1], [-6.69, 1.89, 51.09], [-5.38, 3.16, 49.81], [-5.38, 0.6, 49.82], [-8.12, 3.17, 49.78], [-8.12, 0.59, 49.77], [-9.42, 1.88, 48.49], [-6.81, 4.45, 48.49], [-7.16, 2.0, 47.44], [-9.04, 4.43, 47.43], [-5.17, 2.94, 46.01], [-5.59, 0.4, 46.1], [-6.75, 1.88, 45.62], [-9.48, 4.45, 45.61], [-8.34, 0.82, 45.23], [-7.93, 3.36, 45.14], [-6.35, 1.77, 43.8], [-4.45, 4.47, 43.8], [-4.09, 1.88, 42.76], [-6.69, 4.46, 42.76], [-5.38, 0.59, 41.47], [-5.38, 3.17, 41.49], [-8.12, 0.6, 41.44], [-8.12, 3.16, 41.43], [-9.42, 4.45, 40.15], [-6.81, 1.88, 40.16], [-7.16, 4.57, 39.1], [-9.04, 1.85, 39.09], [-5.09, 0.28, 37.72], [-5.66, 2.87, 37.77], [-6.72, 4.44, 37.28], [-9.49, 1.86, 37.28], [-8.4, 3.44, 36.81], [-7.82, 0.86, 36.74], [-6.18, 4.3, 35.48], [-4.67, 1.76, 35.46], [-4.54, 4.71, 33.98], [-6.66, 2.11, 34.29], [-5.23, 2.98, 33.11], [-6.2, 0.43, 33.16], [-3.1, 0.77, 58.12], [-2.24, 3.34, 58.12], [-3.73, 4.28, 57.06], [-1.6, 1.7, 57.08], [-1.88, 4.59, 55.78], [-3.45, 1.99, 55.78], [-10.55, 0.32, 54.44], [-0.24, 2.89, 54.5], [-1.31, 4.46, 53.97], [-4.02, 1.9, 53.97], [-2.96, 3.48, 53.52], [-2.38, 0.9, 53.48], [-0.89, 4.35, 52.14], [-9.91, 1.9, 52.14], [-9.54, 4.45, 51.1], [-1.24, 1.89, 51.09], [-10.84, 3.16, 49.81], [-10.84, 0.6, 49.82], [-2.67, 3.17, 49.78], [-2.67, 0.59, 49.77], [-3.96, 1.88, 48.49], [-1.36, 4.45, 48.49], [-1.71, 2.0, 47.44], [-3.59, 4.43, 47.43], [-10.62, 2.94, 46.01], [-0.14, 0.4, 46.1], [-1.3, 1.88, 45.62], [-4.03, 4.45, 45.61], [-2.88, 0.82, 45.23], [-2.47, 3.36, 45.14], [-0.89, 1.77, 43.8], [-9.91, 4.47, 43.8], [-9.54, 1.88, 42.76], [-1.24, 4.46, 42.76], [-10.84, 0.59, 41.47], [-10.84, 3.17, 41.49], [-2.67, 0.6, 41.44], [-2.67, 3.16, 41.43], [-3.96, 4.45, 40.15], [-1.36, 1.88, 40.16], [-1.71, 4.57, 39.1], [-3.59, 1.85, 39.09], [-10.55, 0.28, 37.7], [-0.21, 2.87, 37.77], [-1.29, 4.44, 37.25], [-4.02, 1.85, 37.25], [-2.96, 3.44, 36.77], [-2.36, 0.86, 36.7], [-0.66, 4.29, 35.46], [-10.03, 1.78, 35.46], [-9.6, 4.65, 34.31], [-0.82, 2.14, 33.99], [-10.1, 3.02, 33.12], [-0.1, 0.42, 33.15]], "relaxed_positions_A": [[-6.36, 5.06, 6.68], [-6.37, 1.98, 6.68], [-4.55, 0.95, 8.25], [-4.55, 3.52, 9.17], [-6.37, 0.94, 10.12], [-6.36, 3.52, 11.03], [-4.55, 2.47, 12.59], [-4.55, 4.54, 12.61], [-6.36, 1.09, 15.63], [-6.36, 3.15, 15.65], [-4.55, 2.11, 17.21], [-4.55, 4.68, 18.11], [-6.36, 2.11, 19.08], [-6.36, 4.68, 19.97], [-4.55, 3.64, 21.53], [-4.55, 0.56, 21.55], [-6.36, 2.25, 24.57], [-6.36, 4.31, 24.59], [-4.55, 3.27, 26.15], [-4.57, 0.69, 27.04], [-6.37, 3.27, 28.03], [-6.37, 0.69, 28.95], [-4.49, 4.87, 30.56], [-4.53, 1.79, 30.39], [-2.73, 5.06, 6.68], [-2.73, 1.98, 6.68], [-0.91, 0.95, 8.25], [-0.91, 3.52, 9.17], [-2.73, 0.94, 10.12], [-2.73, 3.52, 11.03], [-0.91, 2.47, 12.59], [-0.91, 4.54, 12.61], [-2.73, 1.09, 15.63], [-2.73, 3.15, 15.65], [-0.91, 2.11, 17.21], [-0.91, 4.68, 18.11], [-2.73, 2.11, 19.08], [-2.73, 4.68, 19.97], [-0.91, 3.64, 21.53], [-0.91, 0.56, 21.55], [-2.73, 2.25, 24.57], [-2.73, 4.31, 24.59], [-0.91, 3.27, 26.15], [-0.89, 0.71, 27.04], [-2.73, 3.28, 28.01], [-2.73, 0.71, 28.88], [-0.92, 4.79, 30.41], [-0.96, 1.71, 30.52], [-10.0, 5.06, 6.68], [-10.01, 1.98, 6.68], [-8.18, 0.95, 8.25], [-8.18, 3.52, 9.17], [-10.0, 0.94, 10.12], [-10.0, 3.52, 11.03], [-8.18, 2.47, 12.59], [-8.18, 4.54, 12.61], [-10.0, 1.09, 15.63], [-10.0, 3.15, 15.65], [-8.18, 2.11, 17.21], [-8.18, 4.68, 18.11], [-10.0, 2.11, 19.08], [-10.0, 4.68, 19.97], [-8.18, 3.64, 21.53], [-8.18, 0.56, 21.55], [-10.0, 2.25, 24.57], [-10.0, 4.31, 24.59], [-8.18, 3.27, 26.15], [-8.18, 0.7, 27.07], [-10.0, 3.28, 28.03], [-10.0, 0.72, 28.94], [-8.2, 4.81, 30.53], [-8.17, 1.74, 30.53], [-8.56, 0.74, 58.09], [-7.7, 3.31, 58.08], [-9.18, 4.24, 57.03], [-7.06, 1.66, 57.05], [-7.33, 4.56, 55.74], [-8.9, 1.96, 55.74], [-5.09, 0.29, 54.41], [-5.69, 2.86, 54.46], [-6.77, 4.43, 53.94], [-9.48, 1.87, 53.94], [-8.41, 3.45, 53.49], [-7.84, 0.86, 53.45], [-6.35, 4.31, 52.1], [-4.45, 1.87, 52.1], [-4.09, 4.42, 51.06], [-6.69, 1.86, 51.06], [-5.38, 3.13, 49.77], [-5.38, 0.57, 49.79], [-8.12, 3.14, 49.74], [-8.12, 0.56, 49.73], [-9.42, 1.85, 48.45], [-6.81, 4.42, 48.46], [-7.16, 1.97, 47.4], [-9.04, 4.39, 47.39], [-5.17, 2.91, 45.97], [-5.59, 0.37, 46.07], [-6.75, 1.85, 45.58], [-9.48, 4.42, 45.58], [-8.34, 0.79, 45.19], [-7.93, 3.33, 45.1], [-6.35, 1.74, 43.76], [-4.45, 4.44, 43.76], [-4.09, 1.85, 42.72], [-6.69, 4.43, 42.72], [-5.38, 0.56, 41.43], [-5.38, 3.14, 41.45], [-8.12, 0.57, 41.41], [-8.12, 3.13, 41.4], [-9.42, 4.42, 40.12], [-6.81, 1.85, 40.12], [-7.16, 4.54, 39.06], [-9.04, 1.82, 39.05], [-5.1, 0.28, 37.71], [-5.65, 2.86, 37.74], [-6.72, 4.42, 37.25], [-9.49, 1.84, 37.25], [-8.39, 3.4, 36.79], [-7.82, 0.82, 36.72], [-6.15, 4.27, 35.47], [-4.68, 1.71, 35.45], [-4.48, 4.75, 33.96], [-6.65, 2.16, 34.26], [-5.17, 3.0, 33.13], [-6.16, 0.46, 33.17], [-3.1, 0.74, 58.09], [-2.24, 3.31, 58.08], [-3.73, 4.24, 57.03], [-1.6, 1.66, 57.05], [-1.88, 4.56, 55.74], [-3.45, 1.96, 55.74], [-10.55, 0.29, 54.41], [-0.24, 2.86, 54.46], [-1.31, 4.43, 53.94], [-4.02, 1.87, 53.94], [-2.96, 3.45, 53.49], [-2.38, 0.86, 53.45], [-0.89, 4.31, 52.1], [-9.91, 1.87, 52.1], [-9.54, 4.42, 51.06], [-1.24, 1.86, 51.06], [-10.84, 3.13, 49.77], [-10.84, 0.57, 49.79], [-2.67, 3.14, 49.74], [-2.67, 0.56, 49.73], [-3.96, 1.85, 48.45], [-1.36, 4.42, 48.46], [-1.71, 1.97, 47.4], [-3.59, 4.39, 47.39], [-10.62, 2.91, 45.97], [-0.14, 0.37, 46.07], [-1.3, 1.85, 45.58], [-4.03, 4.42, 45.58], [-2.88, 0.79, 45.19], [-2.47, 3.33, 45.1], [-0.89, 1.74, 43.76], [-9.91, 4.44, 43.76], [-9.54, 1.85, 42.72], [-1.24, 4.43, 42.72], [-10.84, 0.56, 41.43], [-10.84, 3.14, 41.45], [-2.67, 0.57, 41.41], [-2.67, 3.13, 41.4], [-3.96, 4.42, 40.12], [-1.36, 1.85, 40.12], [-1.71, 4.54, 39.06], [-3.59, 1.82, 39.05], [-10.56, 0.27, 37.68], [-0.2, 2.86, 37.75], [-1.29, 4.41, 37.23], [-4.03, 1.83, 37.22], [-2.95, 3.4, 36.76], [-2.37, 0.82, 36.69], [-0.66, 4.25, 35.45], [-10.06, 1.75, 35.45], [-9.63, 4.69, 34.27], [-0.89, 2.18, 33.98], [-10.16, 3.04, 33.13], [-0.18, 0.44, 33.17]], "largest_force_eV_per_A": 0.052}, "notes_on_the_results": {"warnings": ["Bi₂TeO₆'s bare levels, and so the dipole, are those of its partly filled plane, and may be far from a real surface's. So may the line-up, where the crystals hardly bond.", "In the joined cell, through much of the slab of Bi₂TeO₆, some distances between neighbours have changed by about 0.6 Å beyond any strain, so it may no longer have the structure that is named."]}, "run_times": ["structure search with the learned potential PET-MAD and D3 (180 atoms): 914 s on 16 vCPUs (Intel Xeon).", "r²SCAN+rVV10 potentials and edges of a bulk crystal in our DFT code, 2 runs (8 to 18 atoms): 8 s each on 16 vCPUs (AMD EPYC).", "HSE06 band edges of a bulk crystal in our DFT code, 2 runs (8 to 18 atoms): 9 to 26 s each on 16 vCPUs (AMD EPYC, Intel Xeon).", "r²SCAN+rVV10 relaxation of a slab in our DFT code, 3 runs (72 to 180 atoms): 54 to 1,266 s each on 16 vCPUs (AMD EPYC).", "r²SCAN+rVV10 single point of a slab in our DFT code, 3 runs (72 to 180 atoms): 50 to 216 s each on 16 vCPUs (AMD EPYC, Intel Xeon)."]}